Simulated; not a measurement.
{"property": "local vibrational modes of a defect", "host": "zinc-blende GaAs", "formula": "GaAs", "defect": "Si on a site of As paired with Si on a site of Ga", "symbol": "Si_As–Si_Ga", "charge": "0", "space_group_of_the_host": "F-43m", "series": ["Local modes of Si on a site of As paired with another defect, in zinc-blende GaAs", "Local modes of Si_As–Si_Ga in zinc-blende GaAs, by charge", "Local modes of Si_As–Si_Ga(0) across hosts"], "method": "Every value is calculated by DFT, and not measured, in the plane-wave PAW program VASP 6.6.1, and is in the meta-GGA r²SCAN unless it's under another method's name. The cell has 64 sites, on the lattice of r²SCAN in our DFT code, with a shifted 2×2×2 k-mesh, a cutoff of 500 eV and the PAW files As_GW, Ga_d_GW and Si. Each run began with a rough one in PBEsol. The form and spin that it starts from were the lowest at this charge in HSE06, in a search of many sites, shapes and spins in our DFT code, on an earlier build, in which this charge is stable for some Fermi levels. That leaves out states whose carrier spreads into the host's bands. Such a search misses a lower form in about 4% of cases. r²SCAN relaxed that start, and moved each light atom (Si#2 and Si#1) by ±0.02 Å along three axes. The other force constants began as the perfect supercell's in r²SCAN, with guessed springs for new bonds. Those that a local mode needs were then calculated, by further moves along it, until at least 95% of it lay along calculated moves. That analysis is by our own code. To compare methods, r²SCAN, the screened hybrid HSE06 and the GGAs PBEsol and RPBE were each set to relax the defect in a cell of 64 sites with one k-point, and to move it there along the highest of those modes, up to three (only the highest of a degenerate set), allowing for a small change in their shape. All keep that one lattice. Each method's own would change its values. There is no dispersion term, spin–orbit coupling, temperature or zero-point expansion of the lattice.", "lab_check": "For modes of heavier atoms, r²SCAN passed a check against 45 measured lines in semiconductors, with none in an oxide. It found no mode for one. Its harmonic values of the rest were 2.0% off on average and 9% at worst, and its changes between defects in one host were 8% off, with the right sign in 269 of the 270 that were over 3%. HSE06 was about 2% off, and PBEsol and RPBE 3 to 4% too low. Over both H and heavier atoms, 45 isotope shifts were 4.6% off. Most of the measured lines were read in abstracts, reviews and tables, and no mode in a gap of the host's bands was among them.", "known_error": "No larger cell was tried in this host. In silicon, a cell of this size with this k-mesh mostly gave wavenumbers up to 3% lower than one of 216 sites, and another structure for H beside Pt or Ag. Harder PAW files at 950 eV changed 115 defects' modes by 0.5% on average and 7% at most. Moving every atom changed three defects' by at most 0.2%. A mode near a band's edge can count as local in one cell and not in another, and one can be missed if it's weakly localised, above all in a gap, or if it lies mostly on a displaced neighbour. Under 1,000 cm⁻¹ HSE06's values, which come from its forces, are now and then rough. ", "definitions": "A local mode here lies outside the perfect crystal's phonon bands (over 1% above their top, or in a gap and 2.5% clear of them), and has at least 30% of its kinetic energy on the light atoms and their neighbours. The defect's other atoms may have modes of their own, which are given apart, and only where they were calculated and lie over 2% above the bands. The point group is that of the atoms within about 3 Å of the defect, to 0.05 Å. Modes that it makes degenerate are given as one, at their mean, since the cell's shape and its k-points can split them, and can lower the point group too. Wavenumbers are harmonic unless they're called anharmonic, and are for each element's commonest isotope. Whether a mode shows in infrared absorption or Raman scattering isn't calculated. A light atom's force constants and own wavenumbers are with every other atom held, along its three principal axes, and aren't lines of a spectrum. Its quartiles are those of the wavenumbers among which its kinetic energy along that axis is shared once all atoms move. Inside the host's bands these are rough, since they rest mostly on the perfect crystal's force constants, and are no sharp lines. A small v is a vacancy.", "structure_in_r²SCAN": {"shape": "One Si lies on a 4-fold site of As, with 1 Si at 2.35 Å and 3 Ga at 2.39 to 2.40 Å. One Si lies on a 4-fold site of Ga, with 1 Si at 2.35 Å and 3 As at 2.41 Å. Those two atoms are 2.35 Å apart.", "point_group": "C3v", "atoms_Å": {"Si#1": "0.000 0.000 0.000", "Si#2": "-1.356 -1.355 -1.355", "Ga#3": "1.395 -1.356 1.396", "Ga#4": "-1.357 1.395 1.396", "Ga#5": "1.396 1.395 -1.357", "As#6": "-0.007 -2.765 -2.765", "As#7": "-2.766 -2.765 -0.006", "As#8": "-2.766 -0.006 -2.766"}, "largest_force_left_eV/Å": 0.004}, "electrons_in_r²SCAN": {"net_spin_μB": 0, "least_gap_within_one_spin_at_the_k_point_eV": 1.59, "energies_of_other_net_spins_above_it_unrelaxed_with_64_sites_and_one_k_point_eV": {"2 μB": 1.58}}, "top_of_the_host's_phonon_bands_in_r²SCAN": "285 cm⁻¹, from the force constants of a perfect cell of 216 sites. Those lack the long-range field of the longest longitudinal optical waves, which may lie higher, or in a gap. Without that field a gap among the optical bands can also close, and a mode in it then isn't listed.", "local_modes": [{"r²SCAN_wavenumber_cm⁻¹": 454, "degeneracy": 1, "lies": "59% above the host's phonon bands", "motion": "It's shared by Si#1 and Si#2.", "shares_of_its_kinetic_energy": {"Si#2": 0.52, "Si#1": 0.46}, "moves_for_a_longest_of_1": {"Si#1": "0.54 0.54 0.54", "Si#2": "-0.58 -0.58 -0.58", "As#6": "0.00 0.04 0.04", "As#7": "0.04 0.04 0.00", "As#8": "0.04 0.00 0.04"}, "changes_of_bonds_with_those_moves": {"Si#1–Si#2": 1.93, "Si#2–As#7": -0.4, "Si#2–As#6": -0.4, "Si#2–As#8": -0.4, "Si#1–Ga#4": -0.36, "Si#1–Ga#3": -0.36, "Si#1–Ga#5": -0.36}, "direction_of_Si#2's_move": "0° from a ⟨111⟩ direction", "isotopes_in_r²SCAN": [{"change": "³⁰Si in place of ²⁸Si at Si#2 and Si#1", "wavenumber_cm⁻¹": 439, "shift_cm⁻¹": -15.0}], "by_method_with_64_sites_and_one_k_point_cm⁻¹": {"r²SCAN": 458, "HSE06": 467, "PBEsol": 448, "RPBE": 465}, "methods'_range_as_%_of_their_mean": 4.0}, {"r²SCAN_wavenumber_cm⁻¹": 389, "degeneracy": 2, "split_in_this_cell_into_cm⁻¹": [389, 389], "lies": "36% above the host's phonon bands", "shares_of_its_kinetic_energy": {"Si#1": 0.69, "Si#2": 0.12, "Ga#3": 0.05, "Ga#4": 0.05, "Ga#5": 0.05}, "isotopes_in_r²SCAN": [{"change": "³⁰Si in place of ²⁸Si at Si#2 and Si#1", "wavenumber_cm⁻¹": 378, "shift_cm⁻¹": -10.7}], "by_method_with_64_sites_and_one_k_point_cm⁻¹": {"r²SCAN": 395, "HSE06": 399, "PBEsol": 384, "RPBE": 392}, "methods'_range_as_%_of_their_mean": 3.9}, {"r²SCAN_wavenumber_cm⁻¹": 357, "degeneracy": 2, "split_in_this_cell_into_cm⁻¹": [357, 357], "lies": "25% above the host's phonon bands", "shares_of_its_kinetic_energy": {"Si#2": 0.69, "Si#1": 0.1, "As#6": 0.06, "As#7": 0.06, "As#8": 0.05}, "isotopes_in_r²SCAN": [{"change": "³⁰Si in place of ²⁸Si at Si#2 and Si#1", "wavenumber_cm⁻¹": 347, "shift_cm⁻¹": -9.4}], "by_method_with_64_sites_and_one_k_point_cm⁻¹": {"r²SCAN": 358, "HSE06": 365, "PBEsol": 352, "RPBE": 361}, "methods'_range_as_%_of_their_mean": 3.7}, {"r²SCAN_wavenumber_cm⁻¹": 296, "degeneracy": 1, "lies": "4% above the host's phonon bands, but so near them that the longest longitudinal optical waves, which the cell lacks, may reach it", "shares_of_its_kinetic_energy": {"Si#1": 0.2, "Si#2": 0.17, "Ga#3": 0.09, "Ga#4": 0.09, "Ga#5": 0.09, "As#7": 0.05, "As#8": 0.05, "As#6": 0.04}, "moves_for_a_longest_of_1": {"Si#1": "-0.58 -0.58 -0.58", "Si#2": "-0.53 -0.53 -0.53", "Ga#3": "0.26 -0.21 0.26", "Ga#4": "-0.21 0.26 0.26", "Ga#5": "0.26 0.26 -0.21", "As#6": "0.04 0.20 0.20", "As#7": "0.20 0.20 0.04", "As#8": "0.20 0.04 0.20"}, "changes_of_bonds_with_those_moves": {"Si#2–As#7": -0.54, "Si#2–As#6": -0.54, "Si#2–As#8": -0.54, "Si#1–Ga#4": 0.76, "Si#1–Ga#3": 0.76, "Si#1–Ga#5": 0.76}, "direction_of_Si#1's_move": "0° from a ⟨111⟩ direction", "isotopes_in_r²SCAN": [{"change": "³⁰Si in place of ²⁸Si at Si#2 and Si#1", "wavenumber_cm⁻¹": 293, "shift_cm⁻¹": -3.5}]}], "light_atoms_in_r²SCAN": [{"atom": "Si#2", "neighbours_Å": {"Si#1": 2.348, "As#7": 2.408, "As#6": 2.408, "As#8": 2.408}, "principal_axes": [{"axis": "-0.58 -0.58 -0.58", "force_constant_eV/Å²": 13.7, "own_wavenumber_cm⁻¹": 365, "quartiles_cm⁻¹": [260, 450, 450]}, {"axis": "-0.48 -0.33 0.81", "force_constant_eV/Å²": 11.3, "own_wavenumber_cm⁻¹": 331, "quartiles_cm⁻¹": [360, 360, 360]}, {"axis": "-0.66 0.75 -0.09", "force_constant_eV/Å²": 11.3, "own_wavenumber_cm⁻¹": 331, "quartiles_cm⁻¹": [360, 360, 360]}]}, {"atom": "Si#1", "neighbours_Å": {"Si#2": 2.348, "Ga#4": 2.395, "Ga#3": 2.395, "Ga#5": 2.395}, "principal_axes": [{"axis": "-0.60 -0.57 -0.56", "force_constant_eV/Å²": 12.7, "own_wavenumber_cm⁻¹": 351, "quartiles_cm⁻¹": [230, 300, 450]}, {"axis": "-0.50 -0.28 0.82", "force_constant_eV/Å²": 12.5, "own_wavenumber_cm⁻¹": 349, "quartiles_cm⁻¹": [360, 390, 390]}, {"axis": "-0.63 0.77 -0.12", "force_constant_eV/Å²": 12.5, "own_wavenumber_cm⁻¹": 349, "quartiles_cm⁻¹": [360, 390, 390]}]}], "bonds_by_method_with_64_sites_and_one_k_point_Å": {"Si#1–Si#2": {"r²SCAN": 2.348, "HSE06": 2.345, "PBEsol": 2.35, "RPBE": 2.335}}, "host_crystal": {"primitive_cell_Å": ["2.8340 -2.8341 0.0000", "-2.8340 0.0000 -2.8340", "2.8340 2.8341 0.0000"], "supercell_matrices": {"64 sites": [[2, 4, 2], [2, 0, 2], [2, 0, -2]]}}, "run_times": ["r²SCAN relaxation, force constants and local modes, in VASP, in the small cell, on a 2×2×2 k-mesh (64 atoms): 7,206 s on 32 vCPUs (AMD EPYC).", "r²SCAN relaxation and displacements, in VASP, in the small cell (64 atoms): 856 s on 16 vCPUs (AMD EPYC).", "HSE06 relaxation and displacements, in VASP, in the small cell (64 atoms): 1,146 s on 32 vCPUs (Intel Xeon).", "PBEsol relaxation and displacements, in VASP, in the small cell (64 atoms): 427 s on 16 vCPUs (AMD EPYC).", "RPBE relaxation and displacements, in VASP, in the small cell (64 atoms): 324 s on 16 vCPUs (AMD EPYC).", "r²SCAN single point at another spin, in VASP, in the small cell (64 atoms): 272 s on 32 vCPUs (AMD EPYC)."]}